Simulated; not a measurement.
{"formula": "Ca3CrN4", "space_group": "Pbca", "property": "effective masses", "method": {"name": "r²SCAN without spin–orbit coupling or phonons, as the bare bands' conductivity masses, averaged over each edge's carriers at 300 K", "program": "The DFT code and BoltzTraP2 26.3.1"}, "notes": ["A carrier's mass is the harmonic mean over directions.", "The distance to the next band is the least at one k-point, among the states within 0.1 eV of the edge.", "The remaining notes are on the crystal's structure and ground state.", "The gap in r²SCAN is typically 20 to 30% too narrow, by our tests."], "caution": "Some of these results are doubtful; see the notes after them.", "values": {"electron_mass_mₑ": 1.9, "electron_masses_by_direction_mₑ": {"along a": 1.1, "along c": 2.2, "along b": 4.4}, "electron_density_of_states_mass_mₑ": 2.3, "effective_density_of_conduction_states_at_300_K_per_cm3": 9e+19, "conduction_bottom_at": "Γ", "distance_to_the_next_conduction_band_eV": 0.0, "hole_mass_mₑ": 5.4, "hole_masses_by_direction_mₑ": {"along b": 4.0, "along c": 5.1, "along a": 9.1}, "hole_density_of_states_mass_mₑ": 8.7, "effective_density_of_valence_states_at_300_K_per_cm3": 6.4e+20, "valence_top_at": "Γ", "distance_to_the_next_valence_band_eV": 0.0}, "structure": {"cell": {"a": 8.981, "b": 10.711, "c": 9.741}, "sites": [["Ca", "8c", 0.0259, 0.1042, 0.1275], ["Ca", "8c", 0.132, 0.6424, 0.0255], ["Ca", "8c", 0.1962, 0.1146, 0.7105], ["Cr", "8c", 0.1915, 0.1119, 0.3991], ["N", "8c", 0.0592, 0.0054, 0.3415], ["N", "8c", 0.1117, 0.2246, 0.5004], ["N", "8c", 0.1859, 0.5305, 0.5042], ["N", "8c", 0.2137, 0.6775, 0.2628]], "relaxed_in": "r²SCAN", "starting_structure": "a guess, made by putting other elements into another crystal's structure, and relaxing or resizing it with learned potentials"}, "ground_state": {"method": "r²SCAN", "program": "dft", "energy_above_hull_meV_per_atom": 0, "magnetic_order": "none"}, "notes_on_the_results": {"on_the_method": {"known_error": "We have no test on bands as narrow as its holes', whose masses depend strongly on the functional, and whose real carriers often hop as small polarons."}}, "run_times": {"this_property": ["r²SCAN single point with band energies, 7 runs (64 atoms, 3×3×3 k-mesh): from 20 s (bands at 1 k-point) to 4.6 min (bands at 241 k-points) on 16 vCPUs (Intel Xeon), summing to 17 min.", "BoltzTraP2, band interpolation and Boltzmann transport (64 atoms, 19 bands, 370 irreducible k-points): 10 s on 4 vCPUs (AMD EPYC).", "Together these used 4.5 vCPU-hours."]}}